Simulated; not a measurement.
{"series": "Local modes of C on a site of Ge paired with another defect, in germanium", "what_changes": "the partner, with the pair's charge", "about": "These values are gathered from the members' own records, and the series may have further members that aren't given here. A pair of members is compared in the methods that have both. The methods disagree on it if two put it in opposite orders, each by more than any stated margin, and it's otherwise too close to tell if one is within that margin. Signs are counted likewise. A percentage is null where the mean size is within the margin. Agreement between methods doesn't show that they're right.", "quantities": [{"quantity": "the harmonic wavenumber of the highest local vibrational mode of the defect's light atoms and their neighbours, in cm⁻¹", "methods_and_checks": ["Plane-wave PAW DFT in VASP, by finite displacements, in cells of 64 to 224 sites. Each method relaxes the defect itself, on one fixed lattice. A mode counts as local only outside the host's phonon bands, so a defect with none may still vibrate faster than one whose mode lies in a gap between them. Another method's value is for the mode that is highest in r²SCAN, though it may not be that method's own highest. It's r²SCAN's value times their ratio, which may be from a smaller cell or fewer k-points. A small v is a vacancy. For modes of heavier atoms, r²SCAN passed a check against 45 measured lines in semiconductors, with none in an oxide. It found no mode for one. Its harmonic values of the rest were 2.0% off on average and 9% at worst, and its changes between defects in one host were 8% off, with the right sign in 269 of the 270 that were over 3%. HSE06 was about 2% off, and PBEsol and RPBE 3 to 4% too low."], "members": [{"member": "C_Ge–v_Ge(-2)", "note": "In r²SCAN it lies 115% above the host's phonon bands. The light atom with the largest share is C (93%), which is nearest to Ge at 1.98 Å and Ge at 1.98 Å.", "r²SCAN": 637.0, "HSE06": 652.0, "PBEsol": 643.0, "RPBE": 641.0}, {"member": "C_Ge–v_Ge(-3)", "note": "In r²SCAN it lies 113% above the host's phonon bands. The light atom with the largest share is C (93%), which is nearest to Ge at 1.98 Å and Ge at 1.98 Å. A small gap between its levels may soften it.", "r²SCAN": 634.0, "HSE06": 643.0, "PBEsol": 644.0, "RPBE": 637.0}, {"member": "C_Ge–N_Ge(-1)", "note": "In r²SCAN it lies 125% above the host's phonon bands. The light atom with the largest share is C (93%), which is nearest to Ge at 1.95 Å and Ge at 1.95 Å. A small gap between its levels may soften it.", "r²SCAN": 667.0, "HSE06": 687.0, "PBEsol": 654.0, "RPBE": 660.0}, {"member": "C_Ge–N_Ge(0)", "note": "In r²SCAN it lies 110% above the host's phonon bands. The light atom with the largest share is C (93%), which is nearest to Ge at 2.00 Å and Ge at 2.00 Å.", "r²SCAN": 623.0, "HSE06": 631.0, "RPBE": 640.0}, {"member": "C_Ge–F_i(+1)", "note": "In r²SCAN it lies 98% above the host's phonon bands. The light atom with the largest share is C (88%), which is nearest to Ge at 2.03 Å and Ge at 2.08 Å.", "r²SCAN": 587.0, "HSE06": 599.0, "PBEsol": 573.0, "RPBE": 582.0}, {"member": "C_Ge–F_i(-1)", "note": "In r²SCAN it lies 87% above the host's phonon bands. The light atom with the largest share is C (94%), which is nearest to Ge at 2.09 Å and Ge at 2.09 Å.", "r²SCAN": 555.0, "HSE06": 575.0, "PBEsol": 544.0, "RPBE": 549.0}, {"member": "Al_Ge–C_Ge(-1)", "note": "In r²SCAN it lies 96% above the host's phonon bands. The light atom with the largest share is C (84%), which is nearest to Al at 2.07 Å and Ge at 2.09 Å.", "r²SCAN": 583.0, "HSE06": 585.0, "PBEsol": 576.0, "RPBE": 590.0}, {"member": "C_Ge–Si_Ge(0)", "note": "In r²SCAN it lies 94% above the host's phonon bands. The light atom with the largest share is C (84%), which is nearest to Si at 1.99 Å and Ge at 2.14 Å.", "r²SCAN": 575.0, "HSE06": 591.0, "PBEsol": 576.0, "RPBE": 586.0}, {"member": "C_Ge–P_Ge(-1)", "note": "In r²SCAN it lies 129% above the host's phonon bands. The light atom with the largest share is C (93%), which is nearest to Ge at 1.95 Å and Ge at 1.95 Å.", "r²SCAN": 679.0, "HSE06": 710.0}, {"member": "C_Ge–S_Ge(+1)", "note": "In r²SCAN it lies 109% above the host's phonon bands. The light atom with the largest share is C (93%), which is nearest to Ge at 2.00 Å and Ge at 2.00 Å.", "r²SCAN": 621.0, "HSE06": 632.0, "PBEsol": 644.0, "RPBE": 638.0}, {"member": "C_Ge–S_Ge(0)", "note": "In r²SCAN it lies 129% above the host's phonon bands. The light atom with the largest share is C (93%), which is nearest to Ge at 1.95 Å and Ge at 1.95 Å.", "r²SCAN": 680.0, "HSE06": 704.0, "PBEsol": 664.0, "RPBE": 672.0}, {"member": "C_Ge–Ga_Ge(-1)", "note": "In r²SCAN it lies 76% above the host's phonon bands. The light atom with the largest share is C (94%), which is nearest to Ge at 2.09 Å and Ge at 2.09 Å.", "r²SCAN": 522.0, "HSE06": 541.0, "PBEsol": 518.0, "RPBE": 524.0}, {"member": "As_Ge–C_Ge(-1)", "note": "In r²SCAN it lies 124% above the host's phonon bands. The light atom with the largest share is C (93%), which is nearest to Ge at 1.96 Å and Ge at 1.96 Å. It's sensitive to the cell's size.", "r²SCAN": 666.0}, {"member": "C_Ge–In_Ge(-1)", "note": "In r²SCAN it lies 84% above the host's phonon bands. The light atom with the largest share is C (93%), which is nearest to Ge at 2.06 Å and Ge at 2.06 Å.", "r²SCAN": 545.0, "HSE06": 563.0, "PBEsol": 538.0, "RPBE": 543.0}, {"member": "C_Ge–Sn_Ge(0)", "note": "In r²SCAN it lies 77% above the host's phonon bands. The light atom with the largest share is C (94%), which is nearest to Ge at 2.09 Å and Ge at 2.09 Å.", "r²SCAN": 525.0, "HSE06": 541.0, "PBEsol": 520.0, "RPBE": 528.0}, {"member": "C_Ge–Sb_Ge(+1)", "note": "In r²SCAN it lies 73% above the host's phonon bands. The light atom with the largest share is C (94%), which is nearest to Ge at 2.11 Å and Ge at 2.11 Å.", "r²SCAN": 514.0, "HSE06": 534.0, "PBEsol": 512.0, "RPBE": 518.0}, {"member": "Bi_Ge–C_Ge(+1)", "note": "In r²SCAN it lies 78% above the host's phonon bands. The light atom with the largest share is C (94%), which is nearest to Ge at 2.09 Å and Ge at 2.09 Å.", "r²SCAN": 528.0, "HSE06": 550.0, "PBEsol": 528.0, "RPBE": 533.0}, {"member": "Bi_Ge–C_Ge(-1)", "note": "In r²SCAN it lies 98% above the host's phonon bands. The light atom with the largest share is C (93%), which is nearest to Ge at 2.02 Å and Ge at 2.02 Å. Its form may be metastable in r²SCAN. It's sensitive to the cell's size.", "r²SCAN": 587.0, "RPBE": 564.0}, {"member": "Bi_Ge–C_Ge(0)", "note": "In r²SCAN it lies 87% above the host's phonon bands. The light atom with the largest share is C (93%), which is nearest to Ge at 2.05 Å and Ge at 2.05 Å.", "r²SCAN": 554.0, "HSE06": 575.0, "PBEsol": 534.0, "RPBE": 545.0}], "agreement": {"margin": 10.0, "all methods": {"on_each_member's_sign": {"agree": 18, "disagree": 0}, "on_each_pair's_order": {"agree": 124, "disagree": 1, "too_close_to_tell": 27}}, "HSE06 against r²SCAN": {"on_each_member's_sign": {"agree": 17, "disagree": 0}, "on_each_pair's_order": {"agree": 120, "disagree": 0, "too_close_to_tell": 16}, "mean_difference": 16.7, "mean_absolute_difference_as_percent_of_the_mean_size": 2.8, "mean_absolute_difference_in_changes_between_members_as_percent_of_their_mean_size": 11.7}, "RPBE against r²SCAN": {"on_each_member's_sign": {"agree": 17, "disagree": 0}, "on_each_pair's_order": {"agree": 115, "disagree": 1, "too_close_to_tell": 20}, "mean_difference": 0.765, "mean_absolute_difference_as_percent_of_the_mean_size": 1.3, "mean_absolute_difference_in_changes_between_members_as_percent_of_their_mean_size": 18.6}, "PBEsol against r²SCAN": {"on_each_member's_sign": {"agree": 15, "disagree": 0}, "on_each_pair's_order": {"agree": 86, "disagree": 0, "too_close_to_tell": 19}, "mean_difference": -3.93, "mean_absolute_difference_as_percent_of_the_mean_size": 1.6, "mean_absolute_difference_in_changes_between_members_as_percent_of_their_mean_size": 19.7}}}]}